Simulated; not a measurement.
{"material": "F-43m SiC(110) on P-4m2 Si₃Ge(112) [diamond structure (110)]", "family": "junctions of semiconductors and insulators", "design": {"substrate": "Si3Ge", "film": "SiC", "fit": 1}, "method": "One abrupt interface between two stoichiometric slabs in vacuum, at 0 K, with the film strained to the substrate. Indices are on the axes of each space group's standard setting. Each crystal was relaxed beforehand in r²SCAN+rVV10 in VASP. The learned potential PET-MAD ranked its faces and endings, and with D3 chose the arrangement, and but for magnetic metals and some other magnets set the film's thinning and inner displacements and each slab's far face, which DFT holds as they are. r²SCAN+rVV10 in our DFT code (PAW, 480 eV, dipole correction) relaxed up to 6 Å on each side of the interface, and the same atoms of each slab alone, for up to three pairs of endings. The values are those of the pair with the highest work of separation less the cost of its two cuts, which is the potential's less what the bare slabs gain in DFT. Band edges are those of the unstrained bulk crystals in HSE06, plus any spin–orbit shift from r²SCAN in VASP, lined up by the atoms' potentials in each slab's middle, and followed to the interface along any field there.", "check_against_measurements": {"summary": "The valence offsets were compared with published measurements on 103 pairs, whatever face was measured, and the conduction offsets on 40, many of them derived from measured gaps. They were 0.91 and 0.93 eV off (root mean square). Half of the valence offsets were within 0.38 eV, but 19 missed by over 1 eV, and the worst by 3.9 eV. Sorted afterwards, those with a face that is said to be made neutral by a partly filled plane, or with a warning of a field, did no better than predicting no change, and those with a gap of over 6 eV were about 1.2 eV off. The work and the dipole are unchecked. About a fifth of the library was added after this comparison: most of its magnets, ordered alloys and semimetals, every crystal of over 24 atoms, and those with Pr, Nd or a noble gas.", "properties": {"valence offset": {"bar": "missed, with a mean error in a change of 0.92 eV, against a bar of 0.35 and 1.76 for predicting no change", "least_change_taken_as_resolved": "0.95 eV"}, "conduction offset": {"bar": "missed, with a mean error in a change of 0.70 eV, against a bar of 0.35 and 1.42 for predicting no change", "least_change_taken_as_resolved": "0.95 eV"}}}, "known_limit": "Our DFT code often warns that a k-mesh, which is shifted off Γ, lacks the crystal's symmetry. For 107 bulk crystals with that warning, the HSE06 gaps were within 0.1 eV of VASP's. Its effect on the slabs is untested.", "warnings": ["Si₃Ge is a small ordered cell, which stands for a crystal whose mixed atoms are usually disordered. Its gap and band edges may differ from a random one's by a few tenths of an eV.", "Nothing tests how far the two crystals would react in time, or whether this interface could be grown. Other faces, endings or oxygen contents can give very different values."], "caution": "Some of these results are doubtful; see the notes after them.", "substrate": {"formula": "Si3Ge", "space_group": "P-4m2", "lattice_lengths_A": [3.868, 3.868, 5.496], "face": "(112)", "cells_in_the_ending": 1, "outer_planes_before_relaxing": "Si₃Ge, Si₃Ge at 2.0 Å", "on_the_relaxed_bare_face": "each element's outermost atom lies at a depth of 0.0 Å for Ge and 0.3 Å for Si", "hse06_gap_eV": 0.82, "r2scan_rvv10_gap_without_spin_orbit_coupling_eV": 0.47, "spin_orbit_coupling_included": true, "bare_ionisation_energy_eV": 5.23, "bare_electron_affinity_eV": 4.41}, "film": {"formula": "SiC", "space_group": "F-43m", "lattice_lengths_A": [4.35, 4.35, 4.35], "face": "(110)", "cells_in_the_ending": 1, "outer_planes_before_relaxing": "SiC, SiC at 1.5 Å", "on_the_relaxed_bare_face": "each element's outermost atom lies at a depth of 0.0 Å for C and 0.2 Å for Si", "note": "The lattice lengths are the unstrained crystal's, and the bare levels the strained film's.", "hse06_gap_eV": 2.22, "r2scan_rvv10_gap_without_spin_orbit_coupling_eV": 1.68, "spin_orbit_coupling_included": false, "bare_ionisation_energy_eV": 6.92, "bare_electron_affinity_eV": 4.7}, "fit": "3 cells of SiC(110) on 1 of Si₃Ge(112), with [1-1-2] along [1-10], in 42.4 Å² and 124 atoms; the film is strained by +2.9% and +2.7% in the plane and −0.7% along its normal", "values": {"valence_offset_eV": -1.74, "conduction_offset_eV": -0.34, "work_of_separation_J_per_m2": 3.16, "shortest_distance_across_A": 1.88, "interface_dipole_eV": -0.05, "alignment": "staggered (type II), with the lower conduction edge in SiC and the higher valence edge in Si₃Ge"}, "standard_errors": {}, "definitions": {"valence_offset_eV": "The film's valence edge less the substrate's.", "conduction_offset_eV": "The film's conduction edge less the substrate's.", "work_of_separation_J_per_m2": "The energy to part the interface into two relaxed slabs, with the film still strained.", "shortest_distance_across_A": "The shortest distance between an atom of the substrate and one of the film.", "interface_dipole_eV": "How far joining raises the film's levels against the substrate's, from where a common vacuum level puts them."}, "search": ["the learned potential PET-MAD, with D3's dispersion, relaxed 32 placings, and has a work of separation of 3.05 J/m² for this one", "Si₃Ge ends, before relaxing and in one cell of its face, in Si₃Ge, Si₃Ge at 2.0 Å", "SiC ends, before relaxing and in one cell of its face, in SiC, SiC at 1.5 Å", "Si₃Ge's indices are on its ordered cell's axes, and its (112) is the (110) face of its parent diamond structure", "the far face of Si₃Ge, away from the interface, is capped with hydrogen, which the count of atoms includes"], "other_endings": [], "bonding": "shortest distance across 1.88 Å (C–Si, the film's atom first); contacts within 1.17 times their covalent radii and 0.7 Å of both atoms' shortest: C–Si 7.1 per nm² at 1.88–2.00 Å, Si–Ge 2.4 per nm² at 2.30 Å, Si–Si 4.7 per nm² at 2.52–2.57 Å", "structure": {"cell_A": [[5.47, 0.0, 0.0], [0.0, 7.754, 0.0], [0.0, 0.0, 56.0]], "symbols": "Si Ge Si Si Si Ge Si Si Si Ge Si Si Si Ge Si Si Si Ge Si Si Si Ge Si Si Si Ge Si Si Si Ge Si Si Si Ge Si Si Si Ge Si Si Si Ge Si Si Si Ge Si Si H H H H Si C Si C Si C Si C Si C Si C Si C Si C Si C Si C Si C Si C Si C Si C Si C Si C Si C Si C Si C Si C Si C Si C Si C Si C Si C Si C Si C Si C Si C Si C Si C Si C Si C Si C Si C Si C", "substrate_atoms": 52, "positions_from_the_learned_potential_A": [[1.41, 3.8, 8.78], [2.72, 5.78, 8.8], [2.72, 1.87, 8.81], [1.35, 7.72, 8.81], [4.11, 1.85, 10.7], [0.01, 3.82, 10.71], [5.47, 7.69, 10.73], [4.1, 5.77, 10.73], [1.37, 7.66, 12.63], [2.73, 1.87, 12.65], [2.74, 5.75, 12.66], [1.37, 3.84, 12.67], [4.1, 5.72, 14.57], [0.0, 7.68, 14.59], [0.0, 3.8, 14.59], [4.1, 1.89, 14.61], [1.37, 3.79, 16.51], [2.74, 5.75, 16.53], [2.74, 1.88, 16.53], [1.37, 7.71, 16.55], [4.1, 1.86, 18.45], [0.0, 3.82, 18.46], [0.0, 7.7, 18.46], [4.1, 5.78, 18.48], [1.37, 7.69, 20.38], [2.74, 1.89, 20.4], [2.74, 5.77, 20.4], [1.37, 3.85, 20.42], [4.1, 5.76, 22.32], [0.0, 7.72, 22.34], [0.0, 3.84, 22.34], [4.1, 1.92, 22.36], [1.37, 3.83, 24.26], [2.74, 5.79, 24.28], [2.74, 1.91, 24.28], [1.37, 7.75, 24.3], [4.09, 1.87, 26.18], [5.46, 3.82, 26.26], [5.45, 7.74, 26.15], [4.11, 5.81, 26.28], [1.3, 7.71, 28.05], [2.83, 1.9, 28.2], [2.62, 5.82, 28.12], [1.47, 3.84, 28.15], [3.24, 6.15, 30.35], [5.16, 7.46, 29.78], [0.88, 3.35, 30.34], [4.5, 1.93, 30.03], [0.53, 3.8, 7.57], [3.62, 5.8, 7.56], [3.58, 1.84, 7.59], [0.48, 7.72, 7.6], [5.12, 1.38, 48.24], [1.22, 2.21, 48.44], [2.2, 1.51, 47.03], [3.99, 2.19, 47.01], [4.94, 1.51, 45.44], [1.29, 2.16, 45.46], [2.2, 1.51, 43.93], [4.02, 2.17, 43.93], [4.94, 1.51, 42.41], [1.28, 2.16, 42.41], [2.2, 1.51, 40.88], [4.02, 2.16, 40.88], [4.94, 1.51, 39.35], [1.28, 2.16, 39.35], [2.2, 1.51, 37.82], [4.02, 2.16, 37.82], [4.94, 1.51, 36.3], [1.28, 2.17, 36.3], [2.19, 1.5, 34.78], [4.0, 2.16, 34.76], [4.91, 1.52, 33.21], [1.24, 2.14, 33.27], [2.15, 1.59, 31.71], [3.88, 2.29, 31.75], [3.3, 6.55, 48.24], [4.87, 7.38, 48.44], [0.38, 6.68, 47.03], [2.17, 7.35, 47.01], [3.12, 6.68, 45.44], [4.93, 7.33, 45.46], [0.38, 6.68, 43.93], [2.19, 7.34, 43.93], [3.12, 6.68, 42.41], [4.93, 7.33, 42.41], [0.38, 6.68, 40.88], [2.2, 7.33, 40.88], [3.12, 6.68, 39.35], [4.93, 7.33, 39.35], [0.38, 6.68, 37.82], [2.2, 7.33, 37.82], [3.12, 6.68, 36.3], [4.93, 7.34, 36.29], [0.4, 6.68, 34.77], [2.21, 7.34, 34.77], [3.16, 6.7, 33.26], [4.97, 7.32, 33.2], [0.54, 6.59, 31.73], [2.3, 7.29, 31.67], [1.48, 3.96, 48.24], [3.04, 4.79, 48.44], [4.03, 4.1, 47.03], [0.34, 4.77, 47.01], [1.3, 4.09, 45.44], [3.11, 4.75, 45.46], [4.03, 4.1, 43.93], [0.37, 4.75, 43.93], [1.29, 4.1, 42.41], [3.11, 4.75, 42.41], [4.03, 4.1, 40.88], [0.37, 4.75, 40.88], [1.29, 4.1, 39.35], [3.11, 4.75, 39.35], [4.03, 4.1, 37.82], [0.37, 4.75, 37.82], [1.29, 4.1, 36.31], [3.1, 4.75, 36.31], [4.02, 4.1, 34.79], [0.37, 4.75, 34.78], [1.29, 4.07, 33.28], [3.08, 4.79, 33.3], [4.0, 4.24, 31.77], [0.39, 4.65, 31.73]], "relaxed_positions_A": [[1.41, 3.8, 8.78], [2.72, 5.78, 8.8], [2.72, 1.87, 8.81], [1.35, 7.72, 8.81], [4.11, 1.85, 10.7], [0.01, 3.82, 10.71], [5.47, 7.69, 10.73], [4.1, 5.77, 10.73], [1.37, 7.66, 12.63], [2.73, 1.87, 12.65], [2.74, 5.75, 12.66], [1.37, 3.84, 12.67], [4.1, 5.72, 14.57], [0.0, 7.68, 14.59], [0.0, 3.8, 14.59], [4.1, 1.89, 14.61], [1.37, 3.79, 16.51], [2.74, 5.75, 16.53], [2.74, 1.88, 16.53], [1.37, 7.71, 16.55], [4.1, 1.86, 18.45], [0.0, 3.82, 18.46], [0.0, 7.7, 18.46], [4.1, 5.78, 18.48], [1.37, 7.69, 20.38], [2.74, 1.89, 20.4], [2.74, 5.77, 20.4], [1.37, 3.85, 20.42], [4.1, 5.76, 22.32], [0.0, 7.72, 22.34], [0.0, 3.84, 22.34], [4.1, 1.92, 22.36], [1.37, 3.83, 24.26], [2.74, 5.79, 24.28], [2.74, 1.91, 24.28], [1.37, 7.75, 24.3], [4.07, 1.87, 26.19], [5.45, 3.81, 26.25], [5.45, 7.75, 26.15], [4.13, 5.81, 26.27], [1.3, 7.7, 28.05], [2.83, 1.9, 28.23], [2.63, 5.81, 28.11], [1.45, 3.85, 28.14], [3.24, 6.16, 30.33], [5.16, 7.46, 29.78], [0.91, 3.37, 30.34], [4.52, 1.94, 30.03], [0.53, 3.8, 7.57], [3.62, 5.8, 7.56], [3.58, 1.84, 7.59], [0.48, 7.72, 7.6], [5.13, 1.39, 48.27], [1.23, 2.22, 48.48], [2.22, 1.53, 47.06], [4.0, 2.2, 47.04], [4.95, 1.52, 45.47], [1.3, 2.18, 45.49], [2.21, 1.53, 43.96], [4.03, 2.18, 43.96], [4.95, 1.52, 42.44], [1.3, 2.18, 42.44], [2.22, 1.52, 40.91], [4.03, 2.18, 40.91], [4.95, 1.52, 39.38], [1.3, 2.18, 39.38], [2.22, 1.52, 37.85], [4.03, 2.18, 37.85], [4.95, 1.52, 36.32], [1.29, 2.18, 36.32], [2.2, 1.52, 34.8], [4.02, 2.17, 34.78], [4.92, 1.53, 33.23], [1.26, 2.15, 33.28], [2.17, 1.6, 31.71], [3.9, 2.31, 31.77], [3.31, 6.56, 48.27], [4.88, 7.39, 48.48], [0.39, 6.7, 47.06], [2.18, 7.37, 47.04], [3.13, 6.69, 45.47], [4.95, 7.35, 45.49], [0.39, 6.7, 43.96], [2.2, 7.35, 43.96], [3.13, 6.69, 42.44], [4.94, 7.35, 42.44], [0.39, 6.69, 40.91], [2.21, 7.35, 40.91], [3.13, 6.69, 39.38], [4.94, 7.35, 39.38], [0.39, 6.69, 37.85], [2.21, 7.35, 37.85], [3.13, 6.69, 36.32], [4.95, 7.35, 36.32], [0.41, 6.7, 34.78], [2.22, 7.36, 34.79], [3.17, 6.71, 33.27], [4.99, 7.33, 33.22], [0.55, 6.61, 31.74], [2.32, 7.3, 31.68], [1.49, 3.98, 48.27], [3.06, 4.81, 48.48], [4.04, 4.11, 47.06], [0.36, 4.78, 47.04], [1.31, 4.11, 45.47], [3.12, 4.76, 45.49], [4.04, 4.11, 43.96], [0.38, 4.77, 43.96], [1.3, 4.11, 42.44], [3.12, 4.76, 42.44], [4.04, 4.11, 40.91], [0.38, 4.76, 40.91], [1.3, 4.11, 39.38], [3.12, 4.76, 39.38], [4.04, 4.11, 37.85], [0.38, 4.76, 37.85], [1.3, 4.11, 36.33], [3.12, 4.76, 36.33], [4.03, 4.11, 34.81], [0.38, 4.76, 34.8], [1.3, 4.08, 33.29], [3.09, 4.8, 33.33], [4.01, 4.25, 31.79], [0.41, 4.65, 31.74]], "largest_force_eV_per_A": 0.024}, "notes_on_the_results": {"warnings": ["Alone, the slab of Si₃Ge has states deep in its gap, as a face that isn't fully reconstructed does. Its bare levels, the dipole and the work may therefore be far from a real surface's, and so may the line-up where the crystals hardly bond.", "Alone, the slab of SiC has states deep in its gap, as a face that isn't fully reconstructed does. Its bare levels, the dipole and the work may therefore be far from a real surface's, and so may the line-up where the crystals hardly bond."]}, "run_times": ["structure search with the learned potential PET-MAD and D3 (124 atoms): 551 s on 16 vCPUs (AMD EPYC).", "r²SCAN+rVV10 potentials and edges of a bulk crystal in our DFT code, 2 runs (2 to 4 atoms): 4 to 6 s each on 16 vCPUs (AMD EPYC, Intel Xeon).", "HSE06 band edges of a bulk crystal in our DFT code, 2 runs (2 to 4 atoms): 7 to 8 s each on 16 vCPUs (AMD EPYC, Intel Xeon).", "r²SCAN+rVV10 relaxation of a slab in our DFT code, 3 runs (52 to 124 atoms): 39 to 167 s each on 16 vCPUs (AMD EPYC, Intel Xeon).", "r²SCAN+rVV10 single point of a slab in our DFT code, 3 runs (52 to 124 atoms): 25 to 73 s each on 16 vCPUs (AMD EPYC)."]}